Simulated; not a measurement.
{"series": "Thermal ALD from MoO2(acac)2 and N2H4", "what_changes": "the film or its face", "about": "These values are gathered from the members' own records, and the series may have further members that aren't given here. A pair of members is compared in the methods that have both. The methods disagree on it if two put it in opposite orders, each by more than any stated margin, and it's otherwise too close to tell if one is within that margin. Signs are counted likewise. A percentage is null where the mean size is within the margin. Agreement between methods doesn't show that they're right.", "quantities": [{"quantity": "the lowest temperature at which one dose of the precursor by itself leaves a C atom a nm² in broken ligands, in K", "methods_and_checks": ["Our own mean-field simulations of thermal ALD on one face of the film, every 25 °C from 50 to 650 °C, with rate constants from plane-wave DFT: rev-vdW-DF2's structures and vibrations, and each functional's single points. Doses are 10 Pa of the precursor for 2 s and 100 Pa of each co-reactant for 10 s. optB88-vdW is close kin to rev-vdW-DF2, and RPBE has no dispersion, which can give a molecule a false barrier to landing. The model has only the film's own surface and buries free carbon only where a quantity says so, so it can miss the decomposition that ends a real window. It assumes that by-products never return, so that an uphill cycle can run, that a dose of Si or B limits itself, and that just one layer of a compound film can react in a cycle, and mixes freely. It also assumes that H and a co-reactant's own species don't crowd the precursor's, though in DFT's layers they do. Many windows rest on that, so a note gives rev-vdW-DF2's value with shared crowding where it differs. Each cycle has its own list of steps, whose choice can change a carbon-bearing precursor's growth hundreds of times, and decide whether there is any. A full layer can jam, since a step's products need their whole size in it, which can give a false lack of growth. Growth can be very sensitive to those sizes: making one residue 7% smaller cut one cycle's a hundredfold, and giving fragments that differ only in H their own sizes, in place of one, moved some onsets by over 200 K, in several functionals alike. Growth counts as the film's where it's near its composition, the precursor doesn't go on depositing with its residues, and no one foreign solid stays favoured, with over one atom a nm² of its foreign elements on the face, through all the doses (in unlimited growth, the precursor's) of the last cycle, or of most of the last ones where they swing. One usually is after some dose, so a real film may be impure. Growth doesn't count as self-limited where a longer dose of the precursor, or of a co-reactant with Al or Zn, was found to raise the deposit steeply, to several layers. All four functionals put every checked deposition from a halide, a carbonyl or RuO4 too far uphill, by about half of its enthalpy's mean size, so a lack of growth, or etching, may be false even where they agree. This model missed our pass mark against published processes (70% of each outcome right, and temperatures within 50 K, better than guessing their median and 75% in order). So did an earlier version, whose cases guided its changes. It ran at its own doses, on flat faces, and is fitted to no case, but wasn't built blind to any. Growth counted, self-limited or not, at any temperature that the paper tried, unless one foreign solid stayed favoured. The figures are rev-vdW-DF2's. Its new cases are too few for a pass. Of 6 processes that grew the metal, it grew it in 3, but all of those are just old cases with one more dose. In 6 that grew an oxide or a nitride, it grew no metal, but nothing else either. For 7 precursors, its temperatures of decomposition were a mean 219 K from the published ones (42% of the absolute temperature; +162 K with its sign), or 120 K (23%; +40 K) if their carbon can become graphite, against 85 K for guessing their median. Many of the published ones are only upper bounds, and one is disputed. On the old cases, which are no test of the changes, it grew the metal in 19 of the 24 that did (RPBE in 4, and rev-vdW-DF2 in 2 if every adsorbate crowds every other), and wrongly in 3 of the 11 that didn't. It was off by 78 K (16%; +58 K) in 18 lowest reported temperatures of growth, against 47 K for guessing, and by 267 K (50%; +255 K) in 8 of decomposition, or 126 K (24%; +37 K) with graphite, against 86 K. Temperatures outside 50 to 650 °C count as those ends, and without graphite 9 of the 15 precursors didn't decompose below 650 °C. Most of the processes that grew the metal burn the ligands of Ru, Rh or Ir, and none confirms the model's growth from a chloride, or of a silicide or an aluminide. The model also missed our pass mark on published processes for Co, Cu, Ni, Pt, W and four nitrides, with no silicide or aluminide among them. They were listed beforehand, but the model was then changed after runs on closely related cycles, and a few weren't calculated. In rev-vdW-DF2 it grew the metal in 13 of 15 that did (7 if every adsorbate crowds every other, and 4 in RPBE), though two of those were only a Cu precursor's own decomposition. The count stayed at 13 until more of nitrogen's steps were added, which made it 14, but that came after these results had been seen, so the gain is no test. It grew the metal in just 2 of 12 more that had been set aside as poorer tests. It grew a conducting nitride in 2 of 10 that did, and only from 450 °C. Of 28 that gave an oxide, another nitride or nothing, it wrongly grew the conductor in 11 (4 with that crowding), and nothing in 14. With O₂ or O₃ as the only co-reactant, all 12 processes of Co, Cu, Ni and W really gave oxides, but it gave the metal in 7. It was off by a mean 122 K (23% of the absolute temperature; +89 K with its sign) in 11 lowest reported temperatures of growth, most of all on the nitrides, against 79 K for guessing their median. In 11 temperatures of decomposition, many only bounds and none on Cu or Ni, it was off by 264 K (51%; +264 K), or 135 K (26%; +84 K) with graphite, against 66 K. Those figures count as 650 °C the 2 that didn't grow below that, and the 7 that didn't decompose (1 with graphite)."], "members": [{"member": "Mo(110)", "note": "Perhaps lower in rev-vdW-DF2, r²SCAN+rVV10, optB88-vdW and RPBE. The precursor's carbon has no sink in the model's main runs, so any that stays shuts the face, and limits the growth by assumption. A lack of deposition by the precursor alone, or a window's upper end, is therefore no sign that it's stable. In the other limit, if its carbon can also become graphite with no barrier, which may be too easy, the precursor alone first goes on depositing at 625 °C in rev-vdW-DF2. Only bare C atoms and chains become graphite, so any other fragments can jam the face, and delay that by over 100 K. Near or below the simulated amounts of O*, DFT's layers rebuild the face or react, so their saturation is unsure, and a real face may go on reacting.", "rev-vdW-DF2": 323.0, "r²SCAN+rVV10": 323.0, "optB88-vdW": 323.0, "RPBE": 323.0}, {"member": "Mo(111)", "note": "Perhaps lower in rev-vdW-DF2, r²SCAN+rVV10, optB88-vdW and RPBE. As the precursor lands, a ligand already lets go of much of its hold on the metal, so its binding includes that, and its first barriers aren't those of the whole molecule. Whether a search finds such a form is partly chance, and can make similar precursors' binding differ by over 2 eV. The precursor's carbon has no sink in the model's main runs, so any that stays shuts the face, and limits the growth by assumption. A lack of deposition by the precursor alone, or a window's upper end, is therefore no sign that it's stable. In the other limit, if its carbon can also become graphite with no barrier, which may be too easy, the precursor alone first goes on depositing at 475 °C in rev-vdW-DF2. Only bare C atoms and chains become graphite, so any other fragments can jam the face, and delay that by over 100 K.", "rev-vdW-DF2": 323.0, "r²SCAN+rVV10": 323.0, "optB88-vdW": 323.0, "RPBE": 323.0}, {"member": "Mo(321)", "note": "Perhaps lower in rev-vdW-DF2, r²SCAN+rVV10, optB88-vdW and RPBE. In the model all sites are alike, and each fragment and top has the best place that was found, so on this face every site can act as the step's edge, and the terraces have no paths of their own. As the precursor lands, a ligand already lets go of much of its hold on the metal, so its binding includes that, and its first barriers aren't those of the whole molecule. Whether a search finds such a form is partly chance, and can make similar precursors' binding differ by over 2 eV. The precursor's carbon has no sink in the model's main runs, so any that stays shuts the face, and limits the growth by assumption. A lack of deposition by the precursor alone, or a window's upper end, is therefore no sign that it's stable. In the other limit, if its carbon can also become graphite with no barrier, which may be too easy, the precursor alone first goes on depositing at 500 °C in rev-vdW-DF2. Only bare C atoms and chains become graphite, so any other fragments can jam the face, and delay that by over 100 K. Near or below the simulated amounts of C*, DFT's layers rebuild the face or react, so their saturation is unsure, and a real face may go on reacting.", "rev-vdW-DF2": 323.0, "r²SCAN+rVV10": 323.0, "optB88-vdW": 323.0, "RPBE": 323.0}], "agreement": {"margin": 25.0, "all methods but RPBE": {"on_each_member's_sign": {"agree": 3, "disagree": 0}, "on_each_pair's_order": {"agree": 0, "disagree": 0, "too_close_to_tell": 3}}, "all methods": {"on_each_member's_sign": {"agree": 3, "disagree": 0}, "on_each_pair's_order": {"agree": 0, "disagree": 0, "too_close_to_tell": 3}}, "r²SCAN+rVV10 against rev-vdW-DF2": {"on_each_member's_sign": {"agree": 3, "disagree": 0}, "on_each_pair's_order": {"agree": 0, "disagree": 0, "too_close_to_tell": 3}, "mean_difference": 0.0, "mean_absolute_difference_as_percent_of_the_mean_size": 0.0, "mean_absolute_difference_in_changes_between_members_as_percent_of_their_mean_size": null}, "optB88-vdW against rev-vdW-DF2": {"on_each_member's_sign": {"agree": 3, "disagree": 0}, "on_each_pair's_order": {"agree": 0, "disagree": 0, "too_close_to_tell": 3}, "mean_difference": 0.0, "mean_absolute_difference_as_percent_of_the_mean_size": 0.0, "mean_absolute_difference_in_changes_between_members_as_percent_of_their_mean_size": null}, "RPBE against rev-vdW-DF2": {"on_each_member's_sign": {"agree": 3, "disagree": 0}, "on_each_pair's_order": {"agree": 0, "disagree": 0, "too_close_to_tell": 3}, "mean_difference": 0.0, "mean_absolute_difference_as_percent_of_the_mean_size": 0.0, "mean_absolute_difference_in_changes_between_members_as_percent_of_their_mean_size": null}}}, {"quantity": "the lowest temperature at which the precursor by itself goes on depositing if its carbon can also become graphite with no barrier, in K", "methods_and_checks": ["Our own mean-field simulations of thermal ALD on one face of the film, every 25 °C from 50 to 650 °C, with rate constants from plane-wave DFT: rev-vdW-DF2's structures and vibrations, and each functional's single points. Doses are 10 Pa of the precursor for 2 s and 100 Pa of each co-reactant for 10 s. optB88-vdW is close kin to rev-vdW-DF2, and RPBE has no dispersion, which can give a molecule a false barrier to landing. The model has only the film's own surface and buries free carbon only where a quantity says so, so it can miss the decomposition that ends a real window. It assumes that by-products never return, so that an uphill cycle can run, that a dose of Si or B limits itself, and that just one layer of a compound film can react in a cycle, and mixes freely. It also assumes that H and a co-reactant's own species don't crowd the precursor's, though in DFT's layers they do. Many windows rest on that, so a note gives rev-vdW-DF2's value with shared crowding where it differs. Each cycle has its own list of steps, whose choice can change a carbon-bearing precursor's growth hundreds of times, and decide whether there is any. A full layer can jam, since a step's products need their whole size in it, which can give a false lack of growth. Growth can be very sensitive to those sizes: making one residue 7% smaller cut one cycle's a hundredfold, and giving fragments that differ only in H their own sizes, in place of one, moved some onsets by over 200 K, in several functionals alike. Growth counts as the film's where it's near its composition, the precursor doesn't go on depositing with its residues, and no one foreign solid stays favoured, with over one atom a nm² of its foreign elements on the face, through all the doses (in unlimited growth, the precursor's) of the last cycle, or of most of the last ones where they swing. One usually is after some dose, so a real film may be impure. Growth doesn't count as self-limited where a longer dose of the precursor, or of a co-reactant with Al or Zn, was found to raise the deposit steeply, to several layers. All four functionals put every checked deposition from a halide, a carbonyl or RuO4 too far uphill, by about half of its enthalpy's mean size, so a lack of growth, or etching, may be false even where they agree. This model missed our pass mark against published processes (70% of each outcome right, and temperatures within 50 K, better than guessing their median and 75% in order). So did an earlier version, whose cases guided its changes. It ran at its own doses, on flat faces, and is fitted to no case, but wasn't built blind to any. Growth counted, self-limited or not, at any temperature that the paper tried, unless one foreign solid stayed favoured. The figures are rev-vdW-DF2's. Its new cases are too few for a pass. Of 6 processes that grew the metal, it grew it in 3, but all of those are just old cases with one more dose. In 6 that grew an oxide or a nitride, it grew no metal, but nothing else either. For 7 precursors, its temperatures of decomposition were a mean 219 K from the published ones (42% of the absolute temperature; +162 K with its sign), or 120 K (23%; +40 K) if their carbon can become graphite, against 85 K for guessing their median. Many of the published ones are only upper bounds, and one is disputed. On the old cases, which are no test of the changes, it grew the metal in 19 of the 24 that did (RPBE in 4, and rev-vdW-DF2 in 2 if every adsorbate crowds every other), and wrongly in 3 of the 11 that didn't. It was off by 78 K (16%; +58 K) in 18 lowest reported temperatures of growth, against 47 K for guessing, and by 267 K (50%; +255 K) in 8 of decomposition, or 126 K (24%; +37 K) with graphite, against 86 K. Temperatures outside 50 to 650 °C count as those ends, and without graphite 9 of the 15 precursors didn't decompose below 650 °C. Most of the processes that grew the metal burn the ligands of Ru, Rh or Ir, and none confirms the model's growth from a chloride, or of a silicide or an aluminide. The model also missed our pass mark on published processes for Co, Cu, Ni, Pt, W and four nitrides, with no silicide or aluminide among them. They were listed beforehand, but the model was then changed after runs on closely related cycles, and a few weren't calculated. In rev-vdW-DF2 it grew the metal in 13 of 15 that did (7 if every adsorbate crowds every other, and 4 in RPBE), though two of those were only a Cu precursor's own decomposition. The count stayed at 13 until more of nitrogen's steps were added, which made it 14, but that came after these results had been seen, so the gain is no test. It grew the metal in just 2 of 12 more that had been set aside as poorer tests. It grew a conducting nitride in 2 of 10 that did, and only from 450 °C. Of 28 that gave an oxide, another nitride or nothing, it wrongly grew the conductor in 11 (4 with that crowding), and nothing in 14. With O₂ or O₃ as the only co-reactant, all 12 processes of Co, Cu, Ni and W really gave oxides, but it gave the metal in 7. It was off by a mean 122 K (23% of the absolute temperature; +89 K with its sign) in 11 lowest reported temperatures of growth, most of all on the nitrides, against 79 K for guessing their median. In 11 temperatures of decomposition, many only bounds and none on Cu or Ni, it was off by 264 K (51%; +264 K), or 135 K (26%; +84 K) with graphite, against 66 K. Those figures count as 650 °C the 2 that didn't grow below that, and the 7 that didn't decompose (1 with graphite)."], "members": [{"member": "Mo(110)", "note": "No temperature can be given in r²SCAN+rVV10 and RPBE. The precursor's carbon has no sink in the model's main runs, so any that stays shuts the face, and limits the growth by assumption. A lack of deposition by the precursor alone, or a window's upper end, is therefore no sign that it's stable. In the other limit, if its carbon can also become graphite with no barrier, which may be too easy, the precursor alone first goes on depositing at 625 °C in rev-vdW-DF2. Only bare C atoms and chains become graphite, so any other fragments can jam the face, and delay that by over 100 K. Near or below the simulated amounts of O*, DFT's layers rebuild the face or react, so their saturation is unsure, and a real face may go on reacting.", "rev-vdW-DF2": 898.0, "optB88-vdW": 898.0}, {"member": "Mo(111)", "note": "As the precursor lands, a ligand already lets go of much of its hold on the metal, so its binding includes that, and its first barriers aren't those of the whole molecule. Whether a search finds such a form is partly chance, and can make similar precursors' binding differ by over 2 eV. The precursor's carbon has no sink in the model's main runs, so any that stays shuts the face, and limits the growth by assumption. A lack of deposition by the precursor alone, or a window's upper end, is therefore no sign that it's stable. In the other limit, if its carbon can also become graphite with no barrier, which may be too easy, the precursor alone first goes on depositing at 475 °C in rev-vdW-DF2. Only bare C atoms and chains become graphite, so any other fragments can jam the face, and delay that by over 100 K.", "rev-vdW-DF2": 748.0, "r²SCAN+rVV10": 773.0, "optB88-vdW": 548.0, "RPBE": 623.0}, {"member": "Mo(321)", "note": "In the model all sites are alike, and each fragment and top has the best place that was found, so on this face every site can act as the step's edge, and the terraces have no paths of their own. As the precursor lands, a ligand already lets go of much of its hold on the metal, so its binding includes that, and its first barriers aren't those of the whole molecule. Whether a search finds such a form is partly chance, and can make similar precursors' binding differ by over 2 eV. The precursor's carbon has no sink in the model's main runs, so any that stays shuts the face, and limits the growth by assumption. A lack of deposition by the precursor alone, or a window's upper end, is therefore no sign that it's stable. In the other limit, if its carbon can also become graphite with no barrier, which may be too easy, the precursor alone first goes on depositing at 500 °C in rev-vdW-DF2. Only bare C atoms and chains become graphite, so any other fragments can jam the face, and delay that by over 100 K. Near or below the simulated amounts of C*, DFT's layers rebuild the face or react, so their saturation is unsure, and a real face may go on reacting.", "rev-vdW-DF2": 773.0, "r²SCAN+rVV10": 823.0, "optB88-vdW": 773.0, "RPBE": 698.0}], "agreement": {"margin": 25.0, "all methods but RPBE": {"on_each_member's_sign": {"agree": 3, "disagree": 0}, "on_each_pair's_order": {"agree": 2, "disagree": 0, "too_close_to_tell": 1}}, "all methods": {"on_each_member's_sign": {"agree": 3, "disagree": 0}, "on_each_pair's_order": {"agree": 2, "disagree": 0, "too_close_to_tell": 1}}, "optB88-vdW against rev-vdW-DF2": {"on_each_member's_sign": {"agree": 3, "disagree": 0}, "on_each_pair's_order": {"agree": 2, "disagree": 0, "too_close_to_tell": 1}, "mean_difference": -66.7, "mean_absolute_difference_as_percent_of_the_mean_size": 8.3, "mean_absolute_difference_in_changes_between_members_as_percent_of_their_mean_size": 133.3}, "r²SCAN+rVV10 against rev-vdW-DF2": {"on_each_member's_sign": {"agree": 2, "disagree": 0}, "on_each_pair's_order": {"agree": 0, "disagree": 0, "too_close_to_tell": 1}, "mean_difference": 37.5, "mean_absolute_difference_as_percent_of_the_mean_size": 4.9, "mean_absolute_difference_in_changes_between_members_as_percent_of_their_mean_size": null}, "RPBE against rev-vdW-DF2": {"on_each_member's_sign": {"agree": 2, "disagree": 0}, "on_each_pair's_order": {"agree": 0, "disagree": 0, "too_close_to_tell": 1}, "mean_difference": -100.0, "mean_absolute_difference_as_percent_of_the_mean_size": 13.1, "mean_absolute_difference_in_changes_between_members_as_percent_of_their_mean_size": null}}}, {"quantity": "the width of the film's window of self-limited growth up to 400 °C, in K (25 for each temperature in it)", "methods_and_checks": ["Our own mean-field simulations of thermal ALD on one face of the film, every 25 °C from 50 to 650 °C, with rate constants from plane-wave DFT: rev-vdW-DF2's structures and vibrations, and each functional's single points. Doses are 10 Pa of the precursor for 2 s and 100 Pa of each co-reactant for 10 s. optB88-vdW is close kin to rev-vdW-DF2, and RPBE has no dispersion, which can give a molecule a false barrier to landing. The model has only the film's own surface and buries free carbon only where a quantity says so, so it can miss the decomposition that ends a real window. It assumes that by-products never return, so that an uphill cycle can run, that a dose of Si or B limits itself, and that just one layer of a compound film can react in a cycle, and mixes freely. It also assumes that H and a co-reactant's own species don't crowd the precursor's, though in DFT's layers they do. Many windows rest on that, so a note gives rev-vdW-DF2's value with shared crowding where it differs. Each cycle has its own list of steps, whose choice can change a carbon-bearing precursor's growth hundreds of times, and decide whether there is any. A full layer can jam, since a step's products need their whole size in it, which can give a false lack of growth. Growth can be very sensitive to those sizes: making one residue 7% smaller cut one cycle's a hundredfold, and giving fragments that differ only in H their own sizes, in place of one, moved some onsets by over 200 K, in several functionals alike. Growth counts as the film's where it's near its composition, the precursor doesn't go on depositing with its residues, and no one foreign solid stays favoured, with over one atom a nm² of its foreign elements on the face, through all the doses (in unlimited growth, the precursor's) of the last cycle, or of most of the last ones where they swing. One usually is after some dose, so a real film may be impure. Growth doesn't count as self-limited where a longer dose of the precursor, or of a co-reactant with Al or Zn, was found to raise the deposit steeply, to several layers. All four functionals put every checked deposition from a halide, a carbonyl or RuO4 too far uphill, by about half of its enthalpy's mean size, so a lack of growth, or etching, may be false even where they agree. This model missed our pass mark against published processes (70% of each outcome right, and temperatures within 50 K, better than guessing their median and 75% in order). So did an earlier version, whose cases guided its changes. It ran at its own doses, on flat faces, and is fitted to no case, but wasn't built blind to any. Growth counted, self-limited or not, at any temperature that the paper tried, unless one foreign solid stayed favoured. The figures are rev-vdW-DF2's. Its new cases are too few for a pass. Of 6 processes that grew the metal, it grew it in 3, but all of those are just old cases with one more dose. In 6 that grew an oxide or a nitride, it grew no metal, but nothing else either. For 7 precursors, its temperatures of decomposition were a mean 219 K from the published ones (42% of the absolute temperature; +162 K with its sign), or 120 K (23%; +40 K) if their carbon can become graphite, against 85 K for guessing their median. Many of the published ones are only upper bounds, and one is disputed. On the old cases, which are no test of the changes, it grew the metal in 19 of the 24 that did (RPBE in 4, and rev-vdW-DF2 in 2 if every adsorbate crowds every other), and wrongly in 3 of the 11 that didn't. It was off by 78 K (16%; +58 K) in 18 lowest reported temperatures of growth, against 47 K for guessing, and by 267 K (50%; +255 K) in 8 of decomposition, or 126 K (24%; +37 K) with graphite, against 86 K. Temperatures outside 50 to 650 °C count as those ends, and without graphite 9 of the 15 precursors didn't decompose below 650 °C. Most of the processes that grew the metal burn the ligands of Ru, Rh or Ir, and none confirms the model's growth from a chloride, or of a silicide or an aluminide. The model also missed our pass mark on published processes for Co, Cu, Ni, Pt, W and four nitrides, with no silicide or aluminide among them. They were listed beforehand, but the model was then changed after runs on closely related cycles, and a few weren't calculated. In rev-vdW-DF2 it grew the metal in 13 of 15 that did (7 if every adsorbate crowds every other, and 4 in RPBE), though two of those were only a Cu precursor's own decomposition. The count stayed at 13 until more of nitrogen's steps were added, which made it 14, but that came after these results had been seen, so the gain is no test. It grew the metal in just 2 of 12 more that had been set aside as poorer tests. It grew a conducting nitride in 2 of 10 that did, and only from 450 °C. Of 28 that gave an oxide, another nitride or nothing, it wrongly grew the conductor in 11 (4 with that crowding), and nothing in 14. With O₂ or O₃ as the only co-reactant, all 12 processes of Co, Cu, Ni and W really gave oxides, but it gave the metal in 7. It was off by a mean 122 K (23% of the absolute temperature; +89 K with its sign) in 11 lowest reported temperatures of growth, most of all on the nitrides, against 79 K for guessing their median. In 11 temperatures of decomposition, many only bounds and none on Cu or Ni, it was off by 264 K (51%; +264 K), or 135 K (26%; +84 K) with graphite, against 66 K. Those figures count as 650 °C the 2 that didn't grow below that, and the 7 that didn't decompose (1 with graphite)."], "members": [{"member": "Mo(110)", "note": "The precursor's carbon has no sink in the model's main runs, so any that stays shuts the face, and limits the growth by assumption. A lack of deposition by the precursor alone, or a window's upper end, is therefore no sign that it's stable. In the other limit, if its carbon can also become graphite with no barrier, which may be too easy, the precursor alone first goes on depositing at 625 °C in rev-vdW-DF2. Only bare C atoms and chains become graphite, so any other fragments can jam the face, and delay that by over 100 K. Near or below the simulated amounts of NH*, N* and O*, DFT's layers rebuild the face or react, so their saturation is unsure, and a real face may go on reacting.", "rev-vdW-DF2": 0.0, "r²SCAN+rVV10": 0.0, "optB88-vdW": 0.0, "RPBE": 0.0}, {"member": "Mo(111)", "note": "As the precursor lands, a ligand already lets go of much of its hold on the metal, so its binding includes that, and its first barriers aren't those of the whole molecule. Whether a search finds such a form is partly chance, and can make similar precursors' binding differ by over 2 eV. The precursor's carbon has no sink in the model's main runs, so any that stays shuts the face, and limits the growth by assumption. A lack of deposition by the precursor alone, or a window's upper end, is therefore no sign that it's stable. In the other limit, if its carbon can also become graphite with no barrier, which may be too easy, the precursor alone first goes on depositing at 475 °C in rev-vdW-DF2. Only bare C atoms and chains become graphite, so any other fragments can jam the face, and delay that by over 100 K. Near or below the simulated amounts of N*, DFT's layers rebuild the face or react, so their saturation is unsure, and a real face may go on reacting.", "rev-vdW-DF2": 0.0, "r²SCAN+rVV10": 0.0, "optB88-vdW": 0.0, "RPBE": 0.0}, {"member": "Mo(321)", "note": "With shared crowding, 50 K. In the model all sites are alike, and each fragment and top has the best place that was found, so on this face every site can act as the step's edge, and the terraces have no paths of their own. As the precursor lands, a ligand already lets go of much of its hold on the metal, so its binding includes that, and its first barriers aren't those of the whole molecule. Whether a search finds such a form is partly chance, and can make similar precursors' binding differ by over 2 eV. The precursor's carbon has no sink in the model's main runs, so any that stays shuts the face, and limits the growth by assumption. A lack of deposition by the precursor alone, or a window's upper end, is therefore no sign that it's stable. In the other limit, if its carbon can also become graphite with no barrier, which may be too easy, the precursor alone first goes on depositing at 500 °C in rev-vdW-DF2. Only bare C atoms and chains become graphite, so any other fragments can jam the face, and delay that by over 100 K. Near or below the simulated amounts of C* and N*, DFT's layers rebuild the face or react, so their saturation is unsure, and a real face may go on reacting.", "rev-vdW-DF2": 0.0, "r²SCAN+rVV10": 0.0, "optB88-vdW": 0.0, "RPBE": 0.0}], "agreement": {"margin": 25.0, "all methods but RPBE": {"on_each_member's_sign": {"agree": 0, "disagree": 0, "too_close_to_tell": 3}, "on_each_pair's_order": {"agree": 0, "disagree": 0, "too_close_to_tell": 3}}, "all methods": {"on_each_member's_sign": {"agree": 0, "disagree": 0, "too_close_to_tell": 3}, "on_each_pair's_order": {"agree": 0, "disagree": 0, "too_close_to_tell": 3}}, "r²SCAN+rVV10 against rev-vdW-DF2": {"on_each_member's_sign": {"agree": 0, "disagree": 0, "too_close_to_tell": 3}, "on_each_pair's_order": {"agree": 0, "disagree": 0, "too_close_to_tell": 3}, "mean_difference": 0.0, "mean_absolute_difference_as_percent_of_the_mean_size": null, "mean_absolute_difference_in_changes_between_members_as_percent_of_their_mean_size": null}, "optB88-vdW against rev-vdW-DF2": {"on_each_member's_sign": {"agree": 0, "disagree": 0, "too_close_to_tell": 3}, "on_each_pair's_order": {"agree": 0, "disagree": 0, "too_close_to_tell": 3}, "mean_difference": 0.0, "mean_absolute_difference_as_percent_of_the_mean_size": null, "mean_absolute_difference_in_changes_between_members_as_percent_of_their_mean_size": null}, "RPBE against rev-vdW-DF2": {"on_each_member's_sign": {"agree": 0, "disagree": 0, "too_close_to_tell": 3}, "on_each_pair's_order": {"agree": 0, "disagree": 0, "too_close_to_tell": 3}, "mean_difference": 0.0, "mean_absolute_difference_as_percent_of_the_mean_size": null, "mean_absolute_difference_in_changes_between_members_as_percent_of_their_mean_size": null}}}]}